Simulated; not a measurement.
{"formula": "SrRhAl9", "space_group": "P6_3/mmc", "property": "orbital make-up of the electronic states", "method": {"name": "r²SCAN, with Löwdin's projections of the states", "program": "our DFT code", "known_error": "In our tests on 61 crystals, our DFT code and VASP agreed within 0.05 eV on a centre and 1 point on a share nine times in ten, but another choice of orbitals often changes a share by 10 to 60% of itself, and typically moves a centre by 0.1 eV, or by 0.3 for an early metal's d and 0.7 for a metal's p."}, "notes": ["Our DFT code projects the states on free atoms' orbitals, made orthogonal by Löwdin's method, and our own script averages over energy, so counts and shares are approximate.", "A shell's centre is the mean energy of the middle 80% of its filled states, over all its element's atoms, and its marks are the means around their 10% and 90% points. Its count includes its share of the bonds, so a formally empty shell has one too.", "Energies are from the Fermi level, and states are counted down to −12 eV, or −17 for Al 3p. A shell may have gaps between its marks, so its centre is a mean and needn't be a level. Weight in a distant band can pull a mark far out, and the centre too.", "Densities of states are of both spins, and are converged to about 5%, except beside narrow peaks and in dips. Those at the Fermi level are averaged over about 0.1 eV, so beside a steep edge they take in its tail.", "The rest of the states lies in shells that aren't named, such as most elements' outer s, or in no orbital, as between the atoms. Most metals' empty p shells aren't projected on, so their neighbours' counts and shares take in part of that weight.", "The empty d shell of Sr is projected on for the shares, and not for the counts.", "The d shell of Sr is wide enough to take in part of the neighbours' states, so its weight at the Fermi level can be too high."], "values": {"filled_shells": {"Rh 4d": {"electrons_per_atom": 8.5, "centre_eV": -3.78, "lower_mark_eV": -5.4, "upper_mark_eV": -2.0}, "Al 3p": {"electrons_per_atom": 2.2, "centre_eV": -3.68, "lower_mark_eV": -7.9, "upper_mark_eV": -0.8}}, "states_at_the_fermi_level_per_eV_per_atom": 0.36, "mean_states_per_eV_per_atom_in_ranges_from_the_fermi_level": {"−1.5 to 0 eV": 0.35, "−0.3 to 0 eV": 0.32, "0 to 0.3 eV": 0.3, "0 to 1.5 eV": 0.36}, "shares_at_the_fermi_level_percent": {"Al 3p": 61, "Sr 4d": 7, "Rh 4d": 6, "the rest": 26}, "states_at_the_fermi_level_per_eV_per_atom_of_its_element": {"Sr 4d": 0.28, "Rh 4d": 0.23, "Al 3p": 0.27}}, "structure": {"cell": {"a": 7.553, "c": 8.232}, "sites": [["Sr", "2b", 0, 0, 0.25], ["Rh", "2c", "1/3", "2/3", 0.25], ["Al", "6h", 0.5264, 0.0528, 0.25], ["Al", "12k", 0.2091, 0.4182, 0.0123]], "relaxed_in": "r²SCAN", "starting_structure": "a guess, made by putting other elements into another crystal's structure, and relaxing or resizing it with learned potentials"}, "ground_state": {"method": "r²SCAN", "program": "our DFT code", "energy_above_hull_meV_per_atom": 4, "magnetic_order": "none"}, "notes_on_the_results": {"notes": ["Within 1.5 eV of the Fermi level the density of states, per eV and atom and averaged over about 0.1 eV, is highest (0.53) at +1.10 eV. Within 1.5 eV of the Fermi level it is lowest (0.25) at +0.35 eV."]}, "run_times": {"this_property": ["Our DFT code, r²SCAN single point with density of states, 2 runs (22 atoms, 180 k-points, 800-point k-mesh for the density of states): 19 to 20 s each on 16 vCPUs (AMD EPYC).", "Of these, the runs added for the analysis of the shells (methods run: r²SCAN) used 5.1 vCPU-minutes.", "Of these, the runs added for the analysis of the Fermi level (methods run: r²SCAN) used 5.3 vCPU-minutes.", "A calculation may also rest on runs that weren't added for it."]}}